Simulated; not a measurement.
{"property": "energy of a planar fault", "host": "Zr", "host_structure": "hcp", "fault": "coherent twin boundary on (1 0 -1 1)", "series": ["The coherent twin boundary on (1 0 -1 1) in hcp crystals", "Planar faults in hcp Zr"], "definition": "The energy is the excess over the perfect crystal, for each unit of the fault's area. The crystal is mirrored across the boundary.", "method": "r²SCAN, with plane waves and PAW, in a periodic cell of 28 atoms with no vacuum, and two boundaries in its 35 Å. The learned potential PET-MAD relaxed 32 shaken starts, of which 28 covered the two sides' translations, and 4 in cells doubled in the plane. r²SCAN relaxed the ideal structure, the potential's lowest and a shake of the best, with the atoms and the cell's third vector free. No atom was added or removed. The plane waves faded out smoothly about a cutoff of 300 eV, with Gaussian smearing of 0.2 eV, and energies are taken to zero width. It was relaxed on 13×7×2 (generalised) k-points, and its energy is on 25×13×3 (generalised). The DFT code's search for lower electronic states ran on each final structure, and included magnetic ones. PBEsol, RPBE and LDA repeated it as single points on r²SCAN's structures, at 300, 300 and 300 eV. The structures were scaled by 0.986 for PBEsol, 1.007 for RPBE and 0.976 for LDA, which brings the pure host to that functional's own volume. There is no spin–orbit coupling, and no vibration or temperature. Neighbours are listed out to 3.89 Å, or to 1.22 times the nearest one's distance if that is more.", "known_errors": "Boundaries of this sort haven't been checked against measurements. Cells half as long again moved 14 faults' energies by 1.2 mJ/m² (0.5%) on average, and at most by 9 (2.5%). A search with about three times the starts changed none of 19 boundaries drawn at random. A metal's expansion is an estimate, corrected by the finer mesh's stress and a guessed stiffness, and can differ by 0.05 Å from its relaxed structure's.", "fault_energy_mJ_per_m2": {"r2SCAN": 109, "PBEsol": 101, "RPBE": 111, "LDA": 92.8}, "agreement": "The methods agree on the sign. They span 18.2, or 18% of their mean size.", "at_the_fault_r2SCAN": {"energy_for_each_cell_of_the_plane_meV": 130.0, "area_of_that_cell_ang2": 19.05, "on_the_coarser_mesh_mJ_per_m2": 107, "expansion_along_the_normal_ang": 0.07, "nearest_inequivalent_atoms": [{"element": "Zr", "height_ang": -5.13, "neighbours_ang": "2 Zr at 3.141, 2 Zr at 3.201, 2 Zr at 3.213, 2 Zr at 3.245, 2 Zr at 3.262, 2 Zr at 3.268"}, {"element": "Zr", "height_ang": -4.78, "neighbours_ang": "1 Zr at 3.140, 1 Zr at 3.157, 2 Zr at 3.194, 2 Zr at 3.213, 2 Zr at 3.225, 4 Zr at 3.245"}, {"element": "Zr", "height_ang": -2.66, "neighbours_ang": "1 Zr at 2.999, 1 Zr at 3.093, 2 Zr at 3.194, 4 Zr at 3.247, 2 Zr at 3.262, 2 Zr at 3.413"}, {"element": "Zr", "height_ang": -2.33, "neighbours_ang": "1 Zr at 3.093, 1 Zr at 3.142, 2 Zr at 3.172, 2 Zr at 3.225, 4 Zr at 3.247, 2 Zr at 3.301"}, {"element": "Zr", "height_ang": 0.0, "neighbours_ang": "2 Zr at 2.999, 1 Zr at 3.090, 4 Zr at 3.172, 2 Zr at 3.220, 2 Zr at 3.245"}, {"element": "Zr", "height_ang": 0.0, "neighbours_ang": "1 Zr at 3.090, 2 Zr at 3.220, 2 Zr at 3.245, 4 Zr at 3.301, 4 Zr at 3.413"}]}, "starts_on_the_coarser_mesh_r2SCAN": [{"start": "the ideal structure", "atoms": 28, "energy_mJ_per_m2": 107, "sideways_move_from_the_ideal_ang": 0.03, "ended": "as the one given"}, {"start": "the potential's lowest", "atoms": 28, "energy_mJ_per_m2": 105, "sideways_move_from_the_ideal_ang": 2.73}, {"start": "a shake of the best", "atoms": 28, "energy_mJ_per_m2": 107, "sideways_move_from_the_ideal_ang": 0.03}], "perfect_crystal_r2SCAN": {"space_group": "P6_3/mmc (194)", "unstrained_cell_to_which_the_indices_refer": {"a_ang": 3.245, "b_ang": 3.245, "c_ang": 5.155, "alpha": 90.0, "beta": 90.0, "gamma": 120.0}, "bulk_modulus_at_fixed_shape_and_sites_GPa": 95, "atoms": [{"element": "Zr", "neighbours_ang": "6 Zr at 3.186, 6 Zr at 3.245"}]}, "structure_r2SCAN": {"space_group": "Cmcm (63)", "cell_ang": [[3.245, 0.0, 0.0], [1.622, 5.871, 0.0], [0.0, 0.0, 34.687]], "atoms_ang": ["Zr 1.622 4.681 0.992", "Zr 1.622 1.543 1.363", "Zr 3.245 3.315 3.479", "Zr 3.245 0.195 3.828", "Zr 1.622 1.943 5.953", "Zr 3.245 4.739 6.280", "Zr 1.622 3.330 8.612", "Zr 3.245 0.549 8.612", "Zr 3.245 4.739 10.945", "Zr 1.622 1.943 11.272", "Zr 3.245 0.195 13.396", "Zr 3.245 3.315 13.746", "Zr 1.622 1.543 15.861", "Zr 1.622 4.681 16.233", "Zr 3.245 2.896 18.335", "Zr 1.622 0.163 18.707", "Zr 1.622 4.262 20.822", "Zr 3.245 1.511 21.172", "Zr 3.245 5.634 23.296", "Zr 1.622 2.838 23.623", "Zr 3.245 1.157 25.956", "Zr 3.245 4.247 25.956", "Zr 1.622 2.838 28.288", "Zr 3.245 5.634 28.615", "Zr 3.245 1.511 30.740", "Zr 1.622 4.262 31.089", "Zr 1.622 0.163 33.205", "Zr 3.245 2.896 33.576"]}, "run_times": ["r²SCAN relaxation of the perfect crystal, in the DFT code (2 atoms): 15 s on 8 vCPUs (AMD EPYC).", "a search of a boundary's structures on the learned potential PET-MAD (28 atoms): 46 s on 16 vCPUs (AMD EPYC).", "r²SCAN relaxation of a fault, with single points of it and of the perfect crystal, in the DFT code (28 atoms): 967 s on 16 vCPUs (AMD EPYC).", "PBEsol search for the perfect crystal's volume, in the DFT code (2 atoms): 27 s on 8 vCPUs (Intel Xeon).", "PBEsol single points on r²SCAN's structures, in the DFT code (28 atoms): 638 s on 16 vCPUs (Intel Xeon).", "RPBE search for the perfect crystal's volume, in the DFT code (2 atoms): 25 s on 8 vCPUs (Intel Xeon).", "RPBE single points on r²SCAN's structures, in the DFT code (28 atoms): 290 s on 16 vCPUs (AMD EPYC).", "LDA search for the perfect crystal's volume, in the DFT code (2 atoms): 25 s on 8 vCPUs (Intel Xeon).", "LDA single points on r²SCAN's structures, in the DFT code (28 atoms): 943 s on 16 vCPUs (Intel Xeon)."]}